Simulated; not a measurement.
{"series": "Guests on Al's site in GaAlSb2 (P-4m2)", "what_changes": "the guest", "about": "These values are gathered from the members' own records, and the series may have further members that aren't given here. A pair of members is compared in the methods that have both. The methods disagree on it if two put it in opposite orders, each by more than any stated margin, and it's otherwise too close to tell if one is within that margin. Signs are counted likewise. A percentage is null where the mean size is within the margin. Agreement between methods doesn't show that they're right.", "quantities": [{"quantity": "the donor level, at which it stops being positive, in eV below the conduction-band bottom", "methods_and_checks": ["Each member is one guest atom in a supercell at one k-point, corrected for the cell's size, and usually by a larger cell in r²SCAN, which in narrow gaps has four. With VASP its structures were searched for in PBEsol and relaxed in r²SCAN, with rVV10 where that is named. The hybrids HSE06 and DD-RSH-CAM, in our DFT code, start mainly from those and from each other's, and r²SCAN's levels are set against HSE06's band edges, so the three aren't independent. Spin–orbit coupling is left out. Where an element has several sites, members may be on different ones. A value that isn't settled is left out, and the members' own records have further doubts. On 104 measured levels r²SCAN was 14% of the gap off on average, which passed our mark. It missed on 3d metals on a site and in Ge. On 105 measured levels HSE06 was 13% of the gap off on average, which passed our mark. It missed on 3d metals on a site, on interstitials and in Ge. On 98 measured levels DD-RSH-CAM was 16% of the gap off on average, which passed our mark. It missed on 3d metals on a site, on interstitials, in Ge, on single acceptors, on interstitial hydrogen and on 3d metals. The tests of the method as it's run here weren't blind: the calculation, and our rules for which values count, were refined after results on those cases had been seen, though nothing was fitted to them. In earlier blind tests against measurement, all three passed our mark on hydrogen and missed it on single donors, and r²SCAN passed it on 3d metals and missed it on single acceptors. A level in the gap is never negative, so the tally of signs says nothing here."], "members": [{"member": "Li", "note": "None is counted, though there may be one, in each method."}, {"member": "Be", "note": "None was found in each method."}, {"member": "B", "note": "None was found in each method."}, {"member": "C", "r²SCAN+rVV10": 0.42, "HSE06": 0.37, "DD-RSH-CAM": 0.52}, {"member": "Na", "note": "None is counted, though there may be one, in each method."}, {"member": "Mg", "note": "None was found in each method."}, {"member": "Si", "note": "A hydrogen-like model gives it in each method.", "r²SCAN+rVV10": 0.01, "HSE06": 0.01, "DD-RSH-CAM": 0.01}, {"member": "P", "r²SCAN+rVV10": 0.38, "HSE06": 0.39, "DD-RSH-CAM": 0.49}, {"member": "K", "note": "None is counted, though there may be one, in each method."}, {"member": "Ca", "note": "None was found in each method."}, {"member": "Sc", "note": "None was found in each method."}, {"member": "Ti", "note": "None was found in HSE06 and DD-RSH-CAM.", "r²SCAN+rVV10": 0.78}, {"member": "V", "note": "None was found in HSE06 and DD-RSH-CAM. None is counted, though there may be one, in r²SCAN+rVV10."}, {"member": "Cr", "note": "None was found in DD-RSH-CAM. None is counted, though there may be one, in r²SCAN+rVV10.", "HSE06": 1.07}, {"member": "Mn", "note": "None was found in HSE06 and DD-RSH-CAM. None is counted, though there may be one, in r²SCAN+rVV10."}, {"member": "Fe", "note": "None was found in each method."}, {"member": "Co", "note": "None was found in r²SCAN+rVV10 and HSE06. None is counted, though there may be one, in DD-RSH-CAM."}, {"member": "Ni", "note": "None was found in r²SCAN+rVV10 and HSE06. None is counted, though there may be one, in DD-RSH-CAM."}, {"member": "Cu", "note": "None was found in each method."}, {"member": "Zn", "note": "None was found in each method."}, {"member": "Ge", "note": "A hydrogen-like model gives it in each method.", "r²SCAN+rVV10": 0.01, "HSE06": 0.01, "DD-RSH-CAM": 0.01}, {"member": "As", "r²SCAN+rVV10": 0.47, "HSE06": 0.49, "DD-RSH-CAM": 0.56}, {"member": "Sr", "note": "None is counted, though there may be one, in each method."}, {"member": "Y", "note": "None was found in each method."}, {"member": "Zr", "r²SCAN+rVV10": 0.43, "HSE06": 0.51, "DD-RSH-CAM": 0.55}, {"member": "Nb", "note": "None was found in HSE06 and DD-RSH-CAM.", "r²SCAN+rVV10": 0.99}, {"member": "Mo", "r²SCAN+rVV10": 0.42, "HSE06": 0.6, "DD-RSH-CAM": 0.71}, {"member": "Ru", "r²SCAN+rVV10": 0.52, "HSE06": 0.67, "DD-RSH-CAM": 0.78}, {"member": "Rh", "r²SCAN+rVV10": 0.68, "HSE06": 0.84, "DD-RSH-CAM": 0.91}, {"member": "Pd", "note": "None is counted, though there may be one, in each method."}, {"member": "Ag", "note": "None was found in HSE06 and DD-RSH-CAM. None is counted, though there may be one, in r²SCAN+rVV10."}, {"member": "Cd", "note": "None was found in each method."}, {"member": "In", "note": "None was found in each method."}, {"member": "Sn", "note": "A hydrogen-like model gives it in each method.", "r²SCAN+rVV10": 0.01, "HSE06": 0.01, "DD-RSH-CAM": 0.01}, {"member": "Ba", "note": "It is (+1/−1) in DD-RSH-CAM. None is counted, though there may be one, in r²SCAN+rVV10.", "HSE06": 0.74, "DD-RSH-CAM": 0.76}, {"member": "Ce", "note": "None was found in HSE06 and DD-RSH-CAM.", "r²SCAN+rVV10": 0.92}, {"member": "Gd", "note": "None was found in each method. Its 4f electrons are held in the core. It was also given starting structures that our other runs suggested, which other members may have lacked."}, {"member": "Er", "note": "None was found in each method. Its 4f electrons are held in the core."}, {"member": "Hf", "r²SCAN+rVV10": 0.26, "HSE06": 0.3, "DD-RSH-CAM": 0.36}, {"member": "Ta", "r²SCAN+rVV10": 0.8, "HSE06": 0.87, "DD-RSH-CAM": 0.97}, {"member": "W", "r²SCAN+rVV10": 0.44, "HSE06": 0.49, "DD-RSH-CAM": 0.58}, {"member": "Re", "r²SCAN+rVV10": 0.88, "HSE06": 0.97, "DD-RSH-CAM": 1.02}, {"member": "Ir", "r²SCAN+rVV10": 0.62, "HSE06": 0.77, "DD-RSH-CAM": 0.84}, {"member": "Pt", "note": "None is counted, though there may be one, in r²SCAN+rVV10 and DD-RSH-CAM.", "HSE06": 0.88}, {"member": "Pb", "r²SCAN+rVV10": 0.14, "HSE06": 0.11, "DD-RSH-CAM": 0.16}, {"member": "Bi", "r²SCAN+rVV10": 0.47, "HSE06": 0.5, "DD-RSH-CAM": 0.56}], "agreement": {"margin": 0.05, "all methods": {"on_each_member's_sign": {"agree": 15, "disagree": 0, "too_close_to_tell": 3}, "on_each_pair's_order": {"agree": 125, "disagree": 0, "too_close_to_tell": 28}}, "HSE06 against r²SCAN+rVV10": {"on_each_member's_sign": {"agree": 14, "disagree": 0, "too_close_to_tell": 3}, "on_each_pair's_order": {"agree": 112, "disagree": 0, "too_close_to_tell": 24}, "mean_difference": 0.0559, "mean_absolute_difference_as_percent_of_the_mean_size": 15.9, "mean_absolute_difference_in_changes_between_members_as_percent_of_their_mean_size": 27.1}, "DD-RSH-CAM against r²SCAN+rVV10": {"on_each_member's_sign": {"agree": 14, "disagree": 0, "too_close_to_tell": 3}, "on_each_pair's_order": {"agree": 112, "disagree": 0, "too_close_to_tell": 24}, "mean_difference": 0.122, "mean_absolute_difference_as_percent_of_the_mean_size": 29.9, "mean_absolute_difference_in_changes_between_members_as_percent_of_their_mean_size": 34.9}}}, {"quantity": "the acceptor level, at which it turns negative, in eV above the valence-band top", "methods_and_checks": ["Each member is one guest atom in a supercell at one k-point, corrected for the cell's size, and usually by a larger cell in r²SCAN, which in narrow gaps has four. With VASP its structures were searched for in PBEsol and relaxed in r²SCAN, with rVV10 where that is named. The hybrids HSE06 and DD-RSH-CAM, in our DFT code, start mainly from those and from each other's, and r²SCAN's levels are set against HSE06's band edges, so the three aren't independent. Spin–orbit coupling is left out. Where an element has several sites, members may be on different ones. A value that isn't settled is left out, and the members' own records have further doubts. On 104 measured levels r²SCAN was 14% of the gap off on average, which passed our mark. It missed on 3d metals on a site and in Ge. On 105 measured levels HSE06 was 13% of the gap off on average, which passed our mark. It missed on 3d metals on a site, on interstitials and in Ge. On 98 measured levels DD-RSH-CAM was 16% of the gap off on average, which passed our mark. It missed on 3d metals on a site, on interstitials, in Ge, on single acceptors, on interstitial hydrogen and on 3d metals. The tests of the method as it's run here weren't blind: the calculation, and our rules for which values count, were refined after results on those cases had been seen, though nothing was fitted to them. In earlier blind tests against measurement, all three passed our mark on hydrogen and missed it on single donors, and r²SCAN passed it on 3d metals and missed it on single acceptors. A level in the gap is never negative, so the tally of signs says nothing here."], "members": [{"member": "Li", "note": "A hydrogen-like model gives it in r²SCAN+rVV10. It isn't settled in HSE06 and DD-RSH-CAM.", "r²SCAN+rVV10": 0.02}, {"member": "Be", "note": "A hydrogen-like model gives it in each method.", "r²SCAN+rVV10": 0.02, "HSE06": 0.02, "DD-RSH-CAM": 0.02}, {"member": "B", "note": "None was found in each method."}, {"member": "C", "r²SCAN+rVV10": 1.0, "HSE06": 1.02, "DD-RSH-CAM": 0.95}, {"member": "Na", "note": "It is probably shallower than is given in r²SCAN+rVV10. A spread carrier makes it less sure in HSE06 and DD-RSH-CAM.", "r²SCAN+rVV10": 0.08, "HSE06": 0.15, "DD-RSH-CAM": 0.23}, {"member": "Mg", "note": "A hydrogen-like model gives it in each method.", "r²SCAN+rVV10": 0.02, "HSE06": 0.02, "DD-RSH-CAM": 0.02}, {"member": "Si", "note": "None was found in each method."}, {"member": "P", "note": "None was found in each method."}, {"member": "K", "note": "A spread carrier makes it less sure in HSE06 and DD-RSH-CAM. It isn't settled in r²SCAN+rVV10.", "HSE06": 0.32, "DD-RSH-CAM": 0.35}, {"member": "Ca", "note": "It is probably shallower than is given in r²SCAN+rVV10. A spread carrier makes it less sure in HSE06 and DD-RSH-CAM.", "r²SCAN+rVV10": 0.08, "HSE06": 0.17, "DD-RSH-CAM": 0.2}, {"member": "Sc", "note": "None was found in each method."}, {"member": "Ti", "r²SCAN+rVV10": 0.85, "HSE06": 0.73, "DD-RSH-CAM": 0.62}, {"member": "V", "r²SCAN+rVV10": 0.98, "HSE06": 0.74, "DD-RSH-CAM": 0.51}, {"member": "Cr", "note": "A spread carrier makes it less sure in DD-RSH-CAM.", "r²SCAN+rVV10": 0.6, "HSE06": 0.39, "DD-RSH-CAM": 0.29}, {"member": "Mn", "note": "A spread carrier makes it less sure in HSE06 and DD-RSH-CAM.", "r²SCAN+rVV10": 0.12, "HSE06": 0.13, "DD-RSH-CAM": 0.15}, {"member": "Fe", "note": "A spread carrier makes it less sure in DD-RSH-CAM.", "r²SCAN+rVV10": 0.51, "HSE06": 0.12, "DD-RSH-CAM": 0.2}, {"member": "Co", "note": "A spread carrier makes it less sure in HSE06. It isn't settled in DD-RSH-CAM.", "r²SCAN+rVV10": 0.11, "HSE06": 0.09}, {"member": "Ni", "note": "A spread carrier makes it less sure in HSE06. It isn't settled in DD-RSH-CAM.", "r²SCAN+rVV10": 0.44, "HSE06": 0.19}, {"member": "Cu", "note": "A spread carrier makes it less sure in HSE06 and DD-RSH-CAM.", "r²SCAN+rVV10": 0.28, "HSE06": 0.14, "DD-RSH-CAM": 0.35}, {"member": "Zn", "note": "A hydrogen-like model gives it in each method.", "r²SCAN+rVV10": 0.02, "HSE06": 0.02, "DD-RSH-CAM": 0.02}, {"member": "Ge", "note": "None was found in each method."}, {"member": "As", "note": "None was found in each method."}, {"member": "Sr", "note": "A spread carrier makes it less sure in HSE06 and DD-RSH-CAM.", "r²SCAN+rVV10": 0.11, "HSE06": 0.2, "DD-RSH-CAM": 0.23}, {"member": "Y", "note": "None was found in each method."}, {"member": "Zr", "note": "None was found in each method."}, {"member": "Nb", "note": "None was found in each method."}, {"member": "Mo", "r²SCAN+rVV10": 0.97, "HSE06": 0.94, "DD-RSH-CAM": 0.92}, {"member": "Ru", "r²SCAN+rVV10": 0.88, "HSE06": 0.75, "DD-RSH-CAM": 0.68}, {"member": "Rh", "r²SCAN+rVV10": 0.72, "HSE06": 0.63, "DD-RSH-CAM": 0.51}, {"member": "Pd", "note": "A spread carrier makes it less sure in HSE06 and DD-RSH-CAM. It isn't settled in r²SCAN+rVV10.", "HSE06": 0.5, "DD-RSH-CAM": 0.51}, {"member": "Ag", "note": "A spread carrier makes it less sure in HSE06 and DD-RSH-CAM.", "r²SCAN+rVV10": 0.34, "HSE06": 0.23, "DD-RSH-CAM": 0.26}, {"member": "Cd", "note": "A hydrogen-like model gives it in r²SCAN+rVV10. A spread carrier makes it less sure in HSE06 and DD-RSH-CAM.", "r²SCAN+rVV10": 0.02, "HSE06": 0.17, "DD-RSH-CAM": 0.23}, {"member": "In", "note": "None was found in each method."}, {"member": "Sn", "note": "None was found in each method."}, {"member": "Ba", "note": "It is (+1/−1) in DD-RSH-CAM.", "r²SCAN+rVV10": 0.52, "HSE06": 0.38, "DD-RSH-CAM": 0.4}, {"member": "Ce", "note": "None was found in each method."}, {"member": "Gd", "note": "None was found in each method. Its 4f electrons are held in the core. It was also given starting structures that our other runs suggested, which other members may have lacked."}, {"member": "Er", "note": "None was found in each method. Its 4f electrons are held in the core."}, {"member": "Hf", "note": "None was found in each method."}, {"member": "Ta", "note": "None was found in each method."}, {"member": "W", "r²SCAN+rVV10": 1.03, "HSE06": 1.04, "DD-RSH-CAM": 1.12}, {"member": "Re", "note": "None was found in r²SCAN+rVV10 and HSE06.", "DD-RSH-CAM": 1.11}, {"member": "Ir", "r²SCAN+rVV10": 0.79, "HSE06": 0.73, "DD-RSH-CAM": 0.75}, {"member": "Pt", "note": "It isn't settled in r²SCAN+rVV10.", "HSE06": 0.45, "DD-RSH-CAM": 0.47}, {"member": "Pb", "note": "None was found in each method."}, {"member": "Bi", "note": "None was found in each method."}], "agreement": {"margin": 0.05, "all methods": {"on_each_member's_sign": {"agree": 22, "disagree": 0, "too_close_to_tell": 4}, "on_each_pair's_order": {"agree": 248, "disagree": 16, "too_close_to_tell": 55}}, "DD-RSH-CAM against HSE06": {"on_each_member's_sign": {"agree": 21, "disagree": 0, "too_close_to_tell": 3}, "on_each_pair's_order": {"agree": 228, "disagree": 4, "too_close_to_tell": 44}, "mean_difference": 0.0, "mean_absolute_difference_as_percent_of_the_mean_size": 14.4, "mean_absolute_difference_in_changes_between_members_as_percent_of_their_mean_size": 24.4}, "r²SCAN+rVV10 against HSE06": {"on_each_member's_sign": {"agree": 19, "disagree": 0, "too_close_to_tell": 4}, "on_each_pair's_order": {"agree": 197, "disagree": 5, "too_close_to_tell": 51}, "mean_difference": 0.0648, "mean_absolute_difference_as_percent_of_the_mean_size": 26.3, "mean_absolute_difference_in_changes_between_members_as_percent_of_their_mean_size": 37.6}}}, {"quantity": "formation energy from the elements at 0 K, with the Fermi level in mid-gap, in eV", "methods_and_checks": ["The guest comes from its element at 0 K, and any atom that it replaces returns to its own, so no compound limits their chemical potentials. The Fermi level is in the middle of HSE06's gap, and each method has its own lowest charge there. The elements have r²SCAN's structures and magnetic orders in each method, but for weak moments and moves worth under 0.05 eV, and any change that r²SCAN found in a larger supercell is added in each. Unless it's noted otherwise, the r²SCAN and rev-vdW-DF2 values are VASP's, shifted by our DFT code's difference from it on single points in r²SCAN. The HSE06 value comes from the same code and supercells as its levels, with no dispersion forces. The rev-vdW-DF2 value comes from single points in VASP on r²SCAN's structures and spins, at each charge within 0.5 eV of the lowest in r²SCAN. HSE06's and rev-vdW-DF2's formation energies haven't been checked against measurements."], "members": [{"member": "Li", "r²SCAN+rVV10": 0.7, "HSE06": 0.74, "rev-vdW-DF2": 0.55}, {"member": "Be", "r²SCAN+rVV10": 0.6, "HSE06": 0.57, "rev-vdW-DF2": 0.43}, {"member": "B", "r²SCAN+rVV10": 1.89, "HSE06": 1.95, "rev-vdW-DF2": 1.64}, {"member": "C", "r²SCAN+rVV10": 4.5, "HSE06": 4.72, "rev-vdW-DF2": 4.02}, {"member": "Na", "r²SCAN+rVV10": 1.8, "HSE06": 1.96, "rev-vdW-DF2": 1.83}, {"member": "Mg", "r²SCAN+rVV10": 0.12, "HSE06": 0.19, "rev-vdW-DF2": 0.18}, {"member": "Si", "r²SCAN+rVV10": 1.1, "HSE06": 1.18, "rev-vdW-DF2": 1.02}, {"member": "P", "r²SCAN+rVV10": 2.11, "HSE06": 2.28, "rev-vdW-DF2": 1.91}, {"member": "K", "note": "The charge in mid-gap is −2 in r²SCAN+rVV10, −1 in HSE06, −2 in rev-vdW-DF2.", "r²SCAN+rVV10": 2.56, "HSE06": 2.79, "rev-vdW-DF2": 2.27}, {"member": "Ca", "r²SCAN+rVV10": 0.34, "HSE06": 0.64, "rev-vdW-DF2": 0.21}, {"member": "Sc", "note": "HSE06's value rests on elemental Sc, and a hybrid is poorly suited to a metal with partly filled d bands.", "r²SCAN+rVV10": -0.17, "HSE06": -0.11, "rev-vdW-DF2": 0.07}, {"member": "Ti", "note": "HSE06's value rests on elemental Ti, and a hybrid is poorly suited to a metal with partly filled d bands.", "r²SCAN+rVV10": 0.98, "HSE06": 0.85, "rev-vdW-DF2": 1.24}, {"member": "V", "note": "HSE06's value rests on elemental V, and a hybrid is poorly suited to a metal with partly filled d bands.", "r²SCAN+rVV10": 1.28, "HSE06": 0.79, "rev-vdW-DF2": 1.75}, {"member": "Cr", "note": "The charge in mid-gap is 0 in r²SCAN+rVV10, −1 in HSE06, 0 in rev-vdW-DF2. HSE06's value rests on elemental Cr, and a hybrid is poorly suited to a magnetic metal.", "r²SCAN+rVV10": 1.77, "HSE06": 1.53, "rev-vdW-DF2": 2.06}, {"member": "Mn", "note": "HSE06's value rests on elemental Mn, and a hybrid is poorly suited to a magnetic metal.", "r²SCAN+rVV10": 0.67, "HSE06": 0.06, "rev-vdW-DF2": 1.3}, {"member": "Fe", "note": "HSE06's value rests on elemental Fe, and a hybrid is poorly suited to a magnetic metal.", "r²SCAN+rVV10": 1.77, "HSE06": 1.07, "rev-vdW-DF2": 1.91}, {"member": "Co", "note": "HSE06's value rests on elemental Co, and a hybrid is poorly suited to a magnetic metal.", "r²SCAN+rVV10": 1.5, "HSE06": 0.73, "rev-vdW-DF2": 1.65}, {"member": "Ni", "note": "HSE06's value rests on elemental Ni, and a hybrid is poorly suited to a magnetic metal.", "r²SCAN+rVV10": 1.55, "HSE06": 1.12, "rev-vdW-DF2": 1.38}, {"member": "Cu", "r²SCAN+rVV10": 1.53, "HSE06": 1.35, "rev-vdW-DF2": 1.28}, {"member": "Zn", "r²SCAN+rVV10": 0.36, "HSE06": 0.31, "rev-vdW-DF2": 0.31}, {"member": "Ge", "r²SCAN+rVV10": 0.96, "HSE06": 1.04, "rev-vdW-DF2": 0.86}, {"member": "As", "note": "The charge in mid-gap is +1 in r²SCAN+rVV10, +1 in HSE06, 0 in rev-vdW-DF2.", "r²SCAN+rVV10": 1.76, "HSE06": 1.93, "rev-vdW-DF2": 1.62}, {"member": "Sr", "r²SCAN+rVV10": 0.72, "HSE06": 0.92, "rev-vdW-DF2": 0.68}, {"member": "Y", "note": "HSE06's value rests on elemental Y, and a hybrid is poorly suited to a metal with partly filled d bands.", "r²SCAN+rVV10": -0.06, "HSE06": 0.03, "rev-vdW-DF2": 0.28}, {"member": "Zr", "note": "HSE06's value rests on elemental Zr, and a hybrid is poorly suited to a metal with partly filled d bands.", "r²SCAN+rVV10": 1.13, "HSE06": 1.34, "rev-vdW-DF2": 1.38}, {"member": "Nb", "note": "HSE06's value rests on elemental Nb, and a hybrid is poorly suited to a metal with partly filled d bands.", "r²SCAN+rVV10": 2.16, "HSE06": 2.19, "rev-vdW-DF2": 2.57}, {"member": "Mo", "note": "The charge in mid-gap is +1 in r²SCAN+rVV10, 0 in HSE06, +1 in rev-vdW-DF2. HSE06's value rests on elemental Mo, and a hybrid is poorly suited to a metal with partly filled d bands.", "r²SCAN+rVV10": 3.03, "HSE06": 3.15, "rev-vdW-DF2": 3.29}, {"member": "Ru", "note": "The charge in mid-gap is +1 in r²SCAN+rVV10, 0 in HSE06, +1 in rev-vdW-DF2. HSE06's value rests on elemental Ru, and a hybrid is poorly suited to a metal with partly filled d bands.", "r²SCAN+rVV10": 2.33, "HSE06": 2.16, "rev-vdW-DF2": 2.24}, {"member": "Rh", "note": "HSE06's value rests on elemental Rh, and a hybrid is poorly suited to a metal with partly filled d bands.", "r²SCAN+rVV10": 1.69, "HSE06": 1.43, "rev-vdW-DF2": 1.49}, {"member": "Pd", "note": "HSE06's value rests on elemental Pd, and a hybrid is poorly suited to a metal with partly filled d bands.", "r²SCAN+rVV10": 1.57, "HSE06": 1.32, "rev-vdW-DF2": 1.37}, {"member": "Ag", "r²SCAN+rVV10": 1.89, "HSE06": 1.76, "rev-vdW-DF2": 1.71}, {"member": "Cd", "r²SCAN+rVV10": 0.65, "HSE06": 0.67, "rev-vdW-DF2": 0.71}, {"member": "In", "r²SCAN+rVV10": 0.16, "HSE06": 0.26, "rev-vdW-DF2": 0.39}, {"member": "Sn", "r²SCAN+rVV10": 0.72, "HSE06": 0.85, "rev-vdW-DF2": 0.78}, {"member": "Ba", "r²SCAN+rVV10": 0.92, "HSE06": 1.16, "rev-vdW-DF2": 0.81}, {"member": "Ce", "note": "The charge in mid-gap is 0 in r²SCAN+rVV10, 0 in HSE06, +1 in rev-vdW-DF2. HSE06's value rests on elemental Ce, and a hybrid is poorly suited to a metal with partly filled d bands.", "r²SCAN+rVV10": 0.33, "HSE06": -0.38, "rev-vdW-DF2": 0.66}, {"member": "Gd", "note": "The 4f electrons of Gd are held in the core, in the metal too, which may move all these values alike by some tenths of an eV. Its 4f electrons are held in the core. It was also given starting structures that our other runs suggested, which other members may have lacked.", "r²SCAN+rVV10": 0.13, "HSE06": 0.15, "rev-vdW-DF2": 0.16}, {"member": "Er", "note": "The 4f electrons of Er are held in the core, in the metal too, which may move all these values alike by some tenths of an eV. Its 4f electrons are held in the core.", "r²SCAN+rVV10": -0.01, "HSE06": 0.09, "rev-vdW-DF2": 0.36}, {"member": "Hf", "note": "HSE06's value rests on elemental Hf, and a hybrid is poorly suited to a metal with partly filled d bands.", "r²SCAN+rVV10": 1.37, "HSE06": 1.52, "rev-vdW-DF2": 1.57}, {"member": "Ta", "note": "HSE06's value rests on elemental Ta, and a hybrid is poorly suited to a metal with partly filled d bands.", "r²SCAN+rVV10": 2.86, "HSE06": 2.9, "rev-vdW-DF2": 3.17}, {"member": "W", "note": "The charge in mid-gap is +1 in r²SCAN+rVV10, +1 in HSE06, 0 in rev-vdW-DF2. HSE06's value rests on elemental W, and a hybrid is poorly suited to a metal with partly filled d bands.", "r²SCAN+rVV10": 4.0, "HSE06": 4.2, "rev-vdW-DF2": 4.1}, {"member": "Re", "note": "HSE06's value rests on elemental Re, and a hybrid is poorly suited to a metal with partly filled d bands.", "r²SCAN+rVV10": 3.63, "HSE06": 3.65, "rev-vdW-DF2": 3.59}, {"member": "Ir", "note": "HSE06's value rests on elemental Ir, and a hybrid is poorly suited to a metal with partly filled d bands.", "r²SCAN+rVV10": 2.23, "HSE06": 2.1, "rev-vdW-DF2": 2.07}, {"member": "Pt", "note": "HSE06's value rests on elemental Pt, and a hybrid is poorly suited to a metal with partly filled d bands.", "HSE06": 1.29}, {"member": "Pb", "r²SCAN+rVV10": 1.18, "HSE06": 1.34, "rev-vdW-DF2": 1.35}, {"member": "Bi", "r²SCAN+rVV10": 1.84, "HSE06": 2.02, "rev-vdW-DF2": 1.86}], "agreement": {"margin": 0.1, "all methods": {"on_each_member's_sign": {"agree": 40, "disagree": 1, "too_close_to_tell": 4}, "on_each_pair's_order": {"agree": 803, "disagree": 82, "too_close_to_tell": 105}}, "r²SCAN+rVV10 against HSE06": {"on_each_member's_sign": {"agree": 41, "disagree": 1, "too_close_to_tell": 3}, "on_each_pair's_order": {"agree": 860, "disagree": 38, "too_close_to_tell": 92}, "mean_difference": 0.0362, "mean_absolute_difference_as_percent_of_the_mean_size": 14.1, "mean_absolute_difference_in_changes_between_members_as_percent_of_their_mean_size": 23.0}, "rev-vdW-DF2 against HSE06": {"on_each_member's_sign": {"agree": 40, "disagree": 1, "too_close_to_tell": 4}, "on_each_pair's_order": {"agree": 816, "disagree": 72, "too_close_to_tell": 102}, "mean_difference": 0.0791, "mean_absolute_difference_as_percent_of_the_mean_size": 20.0, "mean_absolute_difference_in_changes_between_members_as_percent_of_their_mean_size": 35.3}}}, {"quantity": "its charge with the Fermi level in mid-gap", "methods_and_checks": ["Each member is one guest atom in a supercell at one k-point, corrected for the cell's size, and usually by a larger cell in r²SCAN, which in narrow gaps has four. With VASP its structures were searched for in PBEsol and relaxed in r²SCAN, with rVV10 where that is named. The hybrids HSE06 and DD-RSH-CAM, in our DFT code, start mainly from those and from each other's, and r²SCAN's levels are set against HSE06's band edges, so the three aren't independent. Spin–orbit coupling is left out. Where an element has several sites, members may be on different ones. A value that isn't settled is left out, and the members' own records have further doubts. On 104 measured levels r²SCAN was 14% of the gap off on average, which passed our mark. It missed on 3d metals on a site and in Ge. On 105 measured levels HSE06 was 13% of the gap off on average, which passed our mark. It missed on 3d metals on a site, on interstitials and in Ge. On 98 measured levels DD-RSH-CAM was 16% of the gap off on average, which passed our mark. It missed on 3d metals on a site, on interstitials, in Ge, on single acceptors, on interstitial hydrogen and on 3d metals. The tests of the method as it's run here weren't blind: the calculation, and our rules for which values count, were refined after results on those cases had been seen, though nothing was fitted to them. In earlier blind tests against measurement, all three passed our mark on hydrogen and missed it on single donors, and r²SCAN passed it on 3d metals and missed it on single acceptors. In the tallies, a charge of 0 or two equal charges count as too close to tell."], "members": [{"member": "Li", "r²SCAN+rVV10": -2.0, "HSE06": -2.0, "DD-RSH-CAM": -2.0}, {"member": "Be", "r²SCAN+rVV10": -1.0, "HSE06": -1.0, "DD-RSH-CAM": -1.0}, {"member": "B", "r²SCAN+rVV10": 0.0, "HSE06": 0.0, "DD-RSH-CAM": 0.0}, {"member": "C", "r²SCAN+rVV10": 1.0, "HSE06": 1.0, "DD-RSH-CAM": 1.0}, {"member": "Na", "r²SCAN+rVV10": -2.0, "HSE06": -2.0, "DD-RSH-CAM": -2.0}, {"member": "Mg", "r²SCAN+rVV10": -1.0, "HSE06": -1.0, "DD-RSH-CAM": -1.0}, {"member": "Si", "r²SCAN+rVV10": 1.0, "HSE06": 1.0, "DD-RSH-CAM": 1.0}, {"member": "P", "r²SCAN+rVV10": 1.0, "HSE06": 1.0, "DD-RSH-CAM": 1.0}, {"member": "K", "r²SCAN+rVV10": -2.0, "HSE06": -1.0, "DD-RSH-CAM": -1.0}, {"member": "Ca", "r²SCAN+rVV10": -1.0, "HSE06": -1.0, "DD-RSH-CAM": -1.0}, {"member": "Sc", "r²SCAN+rVV10": 0.0, "HSE06": 0.0, "DD-RSH-CAM": 0.0}, {"member": "Ti", "r²SCAN+rVV10": 0.0, "HSE06": 0.0, "DD-RSH-CAM": 0.0}, {"member": "V", "r²SCAN+rVV10": 0.0, "HSE06": 0.0, "DD-RSH-CAM": -1.0}, {"member": "Cr", "r²SCAN+rVV10": 0.0, "HSE06": -1.0, "DD-RSH-CAM": -1.0}, {"member": "Mn", "r²SCAN+rVV10": -1.0, "HSE06": -1.0, "DD-RSH-CAM": -1.0}, {"member": "Fe", "r²SCAN+rVV10": -1.0, "HSE06": -1.0, "DD-RSH-CAM": -1.0}, {"member": "Co", "r²SCAN+rVV10": -1.0, "HSE06": -1.0}, {"member": "Ni", "r²SCAN+rVV10": -1.0, "HSE06": -1.0}, {"member": "Cu", "r²SCAN+rVV10": -2.0, "HSE06": -2.0, "DD-RSH-CAM": -2.0}, {"member": "Zn", "r²SCAN+rVV10": -1.0, "HSE06": -1.0, "DD-RSH-CAM": -1.0}, {"member": "Ge", "r²SCAN+rVV10": 1.0, "HSE06": 1.0, "DD-RSH-CAM": 1.0}, {"member": "As", "r²SCAN+rVV10": 1.0, "HSE06": 1.0, "DD-RSH-CAM": 1.0}, {"member": "Sr", "r²SCAN+rVV10": -1.0, "HSE06": -1.0, "DD-RSH-CAM": -1.0}, {"member": "Y", "r²SCAN+rVV10": 0.0, "HSE06": 0.0, "DD-RSH-CAM": 0.0}, {"member": "Zr", "r²SCAN+rVV10": 1.0, "HSE06": 1.0, "DD-RSH-CAM": 1.0}, {"member": "Nb", "r²SCAN+rVV10": 0.0, "HSE06": 0.0, "DD-RSH-CAM": 0.0}, {"member": "Mo", "r²SCAN+rVV10": 1.0, "HSE06": 0.0, "DD-RSH-CAM": 0.0}, {"member": "Ru", "r²SCAN+rVV10": 1.0, "HSE06": 0.0, "DD-RSH-CAM": 0.0}, {"member": "Rh", "r²SCAN+rVV10": 0.0, "HSE06": 0.0, "DD-RSH-CAM": -1.0}, {"member": "Pd", "r²SCAN+rVV10": -1.0, "HSE06": -1.0, "DD-RSH-CAM": -1.0}, {"member": "Ag", "r²SCAN+rVV10": -2.0, "HSE06": -2.0, "DD-RSH-CAM": -2.0}, {"member": "Cd", "r²SCAN+rVV10": -1.0, "HSE06": -1.0, "DD-RSH-CAM": -1.0}, {"member": "In", "r²SCAN+rVV10": 0.0, "HSE06": 0.0, "DD-RSH-CAM": 0.0}, {"member": "Sn", "r²SCAN+rVV10": 1.0, "HSE06": 1.0, "DD-RSH-CAM": 1.0}, {"member": "Ba", "r²SCAN+rVV10": -1.0, "HSE06": -1.0, "DD-RSH-CAM": -1.0}, {"member": "Ce", "r²SCAN+rVV10": 0.0, "HSE06": 0.0, "DD-RSH-CAM": 0.0}, {"member": "Gd", "note": "Its 4f electrons are held in the core. It was also given starting structures that our other runs suggested, which other members may have lacked.", "r²SCAN+rVV10": 0.0, "HSE06": 0.0, "DD-RSH-CAM": 0.0}, {"member": "Er", "note": "Its 4f electrons are held in the core.", "r²SCAN+rVV10": 0.0, "HSE06": 0.0, "DD-RSH-CAM": 0.0}, {"member": "Hf", "r²SCAN+rVV10": 1.0, "HSE06": 1.0, "DD-RSH-CAM": 1.0}, {"member": "Ta", "r²SCAN+rVV10": 0.0, "HSE06": 0.0, "DD-RSH-CAM": 0.0}, {"member": "W", "r²SCAN+rVV10": 1.0, "HSE06": 1.0, "DD-RSH-CAM": 1.0}, {"member": "Re", "r²SCAN+rVV10": 0.0, "HSE06": 0.0, "DD-RSH-CAM": 0.0}, {"member": "Ir", "r²SCAN+rVV10": 0.0, "HSE06": 0.0, "DD-RSH-CAM": 0.0}, {"member": "Pt", "HSE06": -1.0, "DD-RSH-CAM": -1.0}, {"member": "Pb", "r²SCAN+rVV10": 1.0, "HSE06": 1.0, "DD-RSH-CAM": 1.0}, {"member": "Bi", "r²SCAN+rVV10": 1.0, "HSE06": 1.0, "DD-RSH-CAM": 1.0}], "agreement": {"all methods": {"on_each_member's_sign": {"agree": 29, "disagree": 0, "too_close_to_tell": 17}, "on_each_pair's_order": {"agree": 685, "disagree": 0, "too_close_to_tell": 348}}, "r²SCAN+rVV10 against HSE06": {"on_each_member's_sign": {"agree": 28, "disagree": 0, "too_close_to_tell": 17}, "on_each_pair's_order": {"agree": 678, "disagree": 0, "too_close_to_tell": 312}, "mean_difference": 0.0444, "mean_absolute_difference_as_percent_of_the_mean_size": 12.1, "mean_absolute_difference_in_changes_between_members_as_percent_of_their_mean_size": 16.6}, "DD-RSH-CAM against HSE06": {"on_each_member's_sign": {"agree": 28, "disagree": 0, "too_close_to_tell": 16}, "on_each_pair's_order": {"agree": 661, "disagree": 0, "too_close_to_tell": 285}, "mean_difference": -0.0455, "mean_absolute_difference_as_percent_of_the_mean_size": 6.2, "mean_absolute_difference_in_changes_between_members_as_percent_of_their_mean_size": 8.6}}}, {"quantity": "the distance from the guest to its nearest atom at that charge, in Å", "methods_and_checks": ["It is VASP's, in the first supercell, after a search in PBEsol, and wasn't checked against measurement. Each functional relaxes from the last one's structure, and stops once it's predicted to gain under 8 meV more (16 in r²SCAN, after its first step), so distances may be a few hundredths of an Å off its own minimum, or still the last one's."], "members": [{"member": "Li", "r²SCAN+rVV10": 2.57}, {"member": "Be", "r²SCAN+rVV10": 2.46}, {"member": "B", "r²SCAN+rVV10": 2.34}, {"member": "C", "r²SCAN+rVV10": 2.28}, {"member": "Na", "r²SCAN+rVV10": 2.78}, {"member": "Mg", "r²SCAN+rVV10": 2.73}, {"member": "Si", "r²SCAN+rVV10": 2.61}, {"member": "P", "r²SCAN+rVV10": 2.65}, {"member": "K", "r²SCAN+rVV10": 3.05}, {"member": "Ca", "r²SCAN+rVV10": 2.96}, {"member": "Sc", "r²SCAN+rVV10": 2.78}, {"member": "Ti", "r²SCAN+rVV10": 2.71}, {"member": "V", "r²SCAN+rVV10": 2.67}, {"member": "Cr", "r²SCAN+rVV10": 2.64}, {"member": "Mn", "r²SCAN+rVV10": 2.67}, {"member": "Fe", "r²SCAN+rVV10": 2.59}, {"member": "Co", "r²SCAN+rVV10": 2.53}, {"member": "Ni", "r²SCAN+rVV10": 2.48}, {"member": "Cu", "r²SCAN+rVV10": 2.5}, {"member": "Zn", "r²SCAN+rVV10": 2.6}, {"member": "Ge", "r²SCAN+rVV10": 2.67}, {"member": "As", "r²SCAN+rVV10": 2.74}, {"member": "Sr", "r²SCAN+rVV10": 3.1}, {"member": "Y", "r²SCAN+rVV10": 2.89}, {"member": "Zr", "r²SCAN+rVV10": 2.81}, {"member": "Nb", "r²SCAN+rVV10": 2.74}, {"member": "Mo", "r²SCAN+rVV10": 2.67}, {"member": "Ru", "r²SCAN+rVV10": 2.54}, {"member": "Rh", "r²SCAN+rVV10": 2.54}, {"member": "Pd", "r²SCAN+rVV10": 2.58}, {"member": "Ag", "r²SCAN+rVV10": 2.66}, {"member": "Cd", "r²SCAN+rVV10": 2.73}, {"member": "In", "r²SCAN+rVV10": 2.78}, {"member": "Sn", "r²SCAN+rVV10": 2.8}, {"member": "Ba", "r²SCAN+rVV10": 3.16}, {"member": "Ce", "r²SCAN+rVV10": 2.95}, {"member": "Gd", "note": "Its 4f electrons are held in the core. It was also given starting structures that our other runs suggested, which other members may have lacked.", "r²SCAN+rVV10": 2.96}, {"member": "Er", "note": "Its 4f electrons are held in the core.", "r²SCAN+rVV10": 2.89}, {"member": "Hf", "r²SCAN+rVV10": 2.76}, {"member": "Ta", "r²SCAN+rVV10": 2.73}, {"member": "W", "r²SCAN+rVV10": 2.66}, {"member": "Re", "r²SCAN+rVV10": 2.58}, {"member": "Ir", "r²SCAN+rVV10": 2.55}, {"member": "Pb", "r²SCAN+rVV10": 2.86}, {"member": "Bi", "r²SCAN+rVV10": 2.94}]}]}